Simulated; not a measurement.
{"formula": "CmAlH6", "space_group": "R-3m", "property": "magnetic ordering temperature, exchange couplings and magnons", "method": {"name": "r²SCAN fit to collinear orders' energies, with a classical Monte Carlo", "program": "The DFT code and UppASD 6.0.2", "known_error": "Our tests had too few crystals with such spins to give its error."}, "notes": ["The couplings are from the energies of collinear orders, with the relaxed crystal held. 18 runs were made, in cells of up to 32 atoms. The k-meshes have 30 to 80 points.", "The Curie–Weiss temperature is much rougher than an ordering temperature, and can have the wrong sign where couplings compete.", "With the same couplings, quantum spins S would have mean-field and Curie–Weiss temperatures (S + 1)/S times as large as these classical ones.", "The remaining notes are on the crystal's structure and ground state.", "Nearly all the compounds of Cm from which the hull is built are copies of like elements' compounds, so a missing competing phase is likelier than usual.", "The gap in r²SCAN is typically 20 to 30% too narrow, by our tests.", "With spin–orbit coupling a gap in r²SCAN is usually too narrow, so it needn't be nearer the real one than the gap without.", "r²SCAN can choose the wrong magnetic order, or give one to a crystal that really has none."], "caution": "Some of these results are doubtful; see the notes after them.", "structure": {"cell": {"a": 6.339, "c": 6.102}, "sites": [["Cm", "3a", 0, 0, 0], ["Al", "3b", 0, 0, 0.5], ["H", "18h", 0.1205, 0.8795, 0.6791]], "relaxed_in": "r²SCAN", "starting_structure": "a guess, made by putting other elements into another crystal's structure, with its cell estimated from like compounds, by learned potentials and a fit to DFT's volumes"}, "values": {"neel_temperature_K": null}, "ground_state": {"method": "r²SCAN", "program": "dft", "energy_above_hull_meV_per_atom": 4, "magnetic_order": "antiferromagnetic"}, "notes_on_the_results": {"notes": ["Because of the f moments of Cm, none of the figures below is given as a value.", "They are fitted to E = −Σ J e·e over pairs of unit vectors, so a positive J favours parallel spins. There are 6 couplings, out to 8.4 Å, which take in those of longer bonds. Of the couplings, 1 is too small to tell from none, and taken as none. The fit misses the energies by 0.12 meV per spin, where those energies span 9.9 meV per spin. So large a misfit could hide weak couplings that matter, so the results are rough. The spins are Cm 7.0 μB, by the orders' net moments. Spin–orbit coupling is left out, and the functional describes the f moments of Cm badly, so what follows may be far from the truth.", "The chief couplings in meV, each with the first atom's number of such neighbours and how their spins lie: Cm–Cm −1.20 (6 at 4.19 Å, opposed), −0.45 (6 at 5.47 Å, parallel), −0.90 (2 at 6.10 Å, opposed), −0.14 (6 at 7.60 Å, opposed), −0.08 (6 at 8.37 Å, parallel).", "All of one atom's couplings add up to: Cm +6.69 meV. In such a sum each counts as positive where it favours this order. In the model, parallel spins lie 9.8 meV per spin above this order, with the structure held.", "In the model this order is stable against every small turn, so no spiral, canting or other order lies lower.", "In a classical Monte Carlo (UppASD) it orders at 18 K, against 26 K in mean field. Couplings that oppose this order cancel 32% of those that favour it. The Monte Carlo's figure is sensitive to errors in that share. The Curie–Weiss temperature is −50 K for these classical spins.", "Magnons, by UppASD's linear spin-wave theory without anisotropy: their band is 2.0 meV wide, and long waves travel at 0.94 km/s."]}, "run_times": {"this_property": ["r²SCAN single point, 8 runs (spin-polarised): from 13 s (16 atoms, 80 k-points) to 33 s (16 atoms, 60 k-points) on 4 vCPUs (Intel Xeon), summing to 3.2 min.", "r²SCAN single point, 10 runs (32 atoms, spin-polarised): from 8 s (36 k-points) to 17 s (48 k-points) on 16 vCPUs (Intel Xeon), summing to 2.1 min.", "UppASD, classical Heisenberg Monte Carlo temperature scan with the model's ground state and spin waves (2 spins and 26 couplings per cell, supercells of some thousands of spins): 28 s on 16 vCPUs (AMD EPYC).", "Together these used 55 vCPU-minutes."]}}